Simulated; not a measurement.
{"formula": "Fr3LiIrO4", "space_group": "C2/c", "property": "orbital make-up of the electronic states", "method": {"name": "r²SCAN, with Löwdin's projections of the states", "program": "our DFT code", "known_error": "In our tests on 61 crystals, our DFT code and VASP agreed within 0.05 eV on a centre and 1 point on a share nine times in ten, but another choice of orbitals often changes a share by 10 to 60% of itself, and typically moves a centre by 0.1 eV, or by 0.3 for an early metal's d and 0.7 for a metal's p."}, "notes": ["Our DFT code projects the states on free atoms' orbitals, made orthogonal by Löwdin's method, and our own script averages over energy, so counts and shares are approximate.", "A shell's centre is the mean energy of the middle 80% of its filled states, over all its element's atoms, and its marks are the means around their 10% and 90% points. Its count includes its share of the bonds, so a formally empty shell has one too.", "What a shell has below the lowest energy that is counted, as in the 2s bands of N, O and F, is left out, so its count can be short.", "Energies are from the valence-band top, and states are counted down to −12 eV. A shell may have gaps between its marks, so its centre is a mean and needn't be a level. Weight in a distant band can pull a mark far out, and the centre too.", "The shares of the highest filled and the lowest empty state are means over any states that are degenerate with them. Those within 0.3 eV can differ, since a flatter band nearby can outweigh that state.", "The rest of the states lies in shells that aren't named, such as most elements' outer s, or in no orbital, as between the atoms. Most metals' empty p shells aren't projected on, so their neighbours' counts and shares take in part of that weight.", "These states are calculated without spin–orbit coupling, which would split Ir 5d.", "The remaining notes are on the crystal's structure and ground state.", "Nearly all the compounds of Fr from which the hull is built are copies of like elements' compounds, so a missing competing phase is likelier than usual.", "With spin–orbit coupling a gap in r²SCAN is usually too narrow, so it needn't be nearer the real one than the gap without.", "The magnetic orders were compared without spin–orbit coupling, which is strong on Ir, and can change which is lowest.", "r²SCAN can choose the wrong magnetic order, or give one to a crystal that really has none."], "caution": "The crystal's structure or ground state is in some doubt; see the notes after the results.", "structure": {"cell": {"a": 11.338, "b": 10.931, "c": 6.597, "beta": 106.28}, "sites": [["Fr", "4e", 0, 0.0929, 0.25], ["Fr", "8f", 0.1562, 0.4108, 0.473], ["Li", "4e", 0, 0.7671, 0.25], ["Ir", "4c", 0.25, 0.25, 0], ["O", "8f", 0.096, 0.3174, 0.0115], ["O", "8f", 0.1585, 0.1481, 0.7724]], "relaxed_in": "r²SCAN", "starting_structure": "a guess, made by putting other elements into another crystal's structure, with its cell estimated from like compounds, by learned potentials and a fit to DFT's volumes"}, "values": {"filled_shells": {"Ir 5d": {"electrons_per_atom": 6.7, "centre_eV": -3.61, "lower_mark_eV": -5.9, "upper_mark_eV": -0.4}, "O 2p": {"electrons_per_atom": 5.1, "centre_eV": -2.85, "lower_mark_eV": -5.5, "upper_mark_eV": -1.0}}, "shares_within_0.3_eV_of_the_valence_band_top_percent": {"O 2p": 51, "Ir 5d": 43, "the rest": 6}, "shares_within_0.3_eV_of_the_conduction_band_bottom_percent": {"Ir 5d": 52, "O 2p": 43, "the rest": 5}, "shares_of_the_highest_filled_state_percent": {"O 2p": 52, "Ir 5d": 42, "the rest": 5}, "shares_of_the_lowest_empty_state_percent": {"Ir 5d": 52, "O 2p": 42, "the rest": 6}}, "ground_state": {"method": "r²SCAN", "program": "our DFT code", "energy_above_hull_meV_per_atom": 0, "magnetic_order": "antiferromagnetic"}, "notes_on_the_results": {"notes": ["The remaining notes are on the crystal's structure and ground state.", "Without a U, the gap in r²SCAN of a compound with moments on an open d shell can be several times too narrow."]}, "run_times": {"this_property": ["Our DFT code, r²SCAN single point with density of states (18 atoms, 4×4×4 k-mesh, 576-point k-mesh for the density of states, spin-polarised): 3.4 min on 16 vCPUs (AMD EPYC)."]}}